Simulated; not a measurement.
{"formula": "ZnMoPoO6", "space_group": "P2_12_12", "property": "band gap", "method": {"name": "HSE06, without phonons or spin–orbit coupling, but for the values that name the coupling", "program": "dft"}, "notes": ["HSE06's band edges were sought on its k-mesh, at points where the ground state's bands lie at or near their edges, and where its own levels pointed to a narrower gap. So a place that symmetry doesn't fix is usually taken from those bands, and is only rough.", "The change that spin–orbit coupling makes to the gap is from HSE06 made self-consistent with it.", "Coordinates of k are in the reciprocal axes of the conventional cell.", "The remaining notes are on the crystal's structure and ground state.", "Nearly all the compounds of Po from which the hull is built are copies of like elements' compounds, so a missing competing phase is likelier than usual."], "structure": {"cell": {"a": 5.074, "b": 5.326, "c": 8.655}, "sites": [["Zn", "2a", 0, 0, 0.0205], ["Mo", "2b", 0, 0.5, 0.6909], ["Po", "2b", 0, 0.5, 0.2635], ["O", "4c", 0.1491, 0.2874, 0.5678], ["O", "4c", 0.2344, 0.6825, 0.1109], ["O", "4c", 0.2378, 0.1696, 0.2081]], "relaxed_in": "r²SCAN+rVV10", "starting_structure": "a guess, made by putting other elements into another crystal's structure, with its cell estimated from like compounds, by learned potentials and a fit to DFT's volumes"}, "values": {"band_gap_eV": 4.04, "gap_type": "indirect", "valence_top_at": "zone-boundary point k = (0, 0, 0.5)", "conduction_bottom_at": "near k = (0.47, 0, 0.5)", "least_direct_gap_eV": 4.2, "least_direct_gap_at": "near k = (0.42, 0, 0.45)", "band_gap_with_spin_orbit_eV": 3.91, "least_direct_gap_with_spin_orbit_eV": 4.05}, "ground_state": {"method": "r²SCAN+rVV10", "program": "dft", "energy_above_hull_meV_per_atom": 32, "band_gap_eV": 3.05, "band_gap_with_spin_orbit_eV": 2.93, "magnetic_order": "none"}, "notes_on_the_results": {"on_the_method": {"known_error": "In our tests on 35 oxides of early transition metals to which it gave over 4 eV, HSE06's gap was always wider than the measured one, mostly an edge of absorption, by 1.0 eV on average."}}, "run_times": {"this_property": ["HSE06 single point with band energies, 2 runs (18 atoms): 21 s (24 k-points, bands at 9 k-points) and 45 s (18 k-points, bands at 4 k-points) on 16 vCPUs.", "HSE06+SOC single point with band energies (18 atoms, 18 k-points, bands at 4 k-points): 5.1 min on 16 vCPUs (AMD EPYC).", "Together these used 99 vCPU-minutes."]}}